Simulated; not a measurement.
{"title": "Diffusion of Pd through TiC, as an interstitial", "series": ["Guests in TiC, between the sites", "Pd in conducting carbides, between the sites"], "method": "Plane-wave PAW DFT in our DFT code, in a neutral periodic cell of the ideal crystal, of fixed size, at 0 K, with no zero-point energy or spin–orbit coupling. The learned potential PET-OMat-S 1.0 proposed starting structures, and gives none of the values. r²SCAN relaxed them with quicker settings: a 2×2×2 k-mesh, a smearing of 0.2 eV, coarser grids, larger cores for a host's late metals, and plane waves that fade out around 390 eV. r²SCAN's energies are single points at those structures, on a 6×6×6 mesh (interpolated from a coarser one) with that cutoff at 390 eV and a search for lower electronic and magnetic states, and are extrapolated from a smearing of 0.1 eV to none. PBEsol, RPBE and optB86b-vdW gave single points on the coarse mesh, with spin only where r²SCAN has moments and with those structures stretched to each one's own lattice, and take r²SCAN's correction for the mesh.", "search": "The potential found 9 forms and tried 61 paths between them. r²SCAN then made 13 relaxations, screened the saddles that could matter by single points, and made 3 climbing-image elastic bands, from bent starts. No saddle's vibrations were calculated. The search lets the guest push out a host atom that stays near, but adds no other defect to the ideal crystal. This is diffusion through the perfect lattice, while in a real film grain boundaries are often much faster.", "definitions": "The migration barrier is the highest saddle of the lowest path found on which the guest can travel without end, over the defect's lowest form. The highest saddle over the guest's own element is the solution energy plus the barrier. The guest comes from face-centred cubic Pd. The host's formation energy takes its carbon from diamond. A relaxation volume is by how much the defect would swell a free crystal, and directions are on the conventional cell's three axes.", "known_errors": "Interstitials' barriers in compounds haven't been checked against measurements. In tests, a final mesh 1.6 times as dense moved 9 barriers by 0.01 eV on average (0.4% of their size, and 0.03 eV at most), and 21 vacancies' formation energies by 0.03 eV on average (1.4% of their size, and 0.13 eV at most). Cells of twice the size moved 14 barriers by 0.09 eV on average (3.0% of their size, and 0.39 eV at most), and 12 vacancies' formation energies by 0.07 eV on average (2.3% of their size, and 0.29 eV at most). VASP in our DFT code's place moved 7 barriers by 0.01 eV on average (0.3% of their size, and 0.02 eV at most), and 4 vacancies' formation energies by 0.01 eV on average (0.3% of their size, and 0.02 eV at most). The search can miss a lower path or form. Of 53 routes that a test searched again, twice as hard and with other potentials, 4 ended with a saddle or a resting form over 0.1 eV lower, and 2 with one that much higher, by up to 23% of the barrier. ", "host": {"name": "TiC", "structure": "rock salt", "space_group": "Fm-3m (225)", "r²SCAN lattice constants, Å": [4.328, 4.328, 4.328], "r²SCAN bulk modulus, GPa": 263, "supercell": "128 sites, at least 12.24 Å from their images", "formation energy, eV per atom": {"r²SCAN": -1.04, "PBEsol": -0.93, "RPBE": -0.88, "optB86b-vdW": -0.97}, "r²SCAN mean Bader charges, e": {"Ti": 1.79, "C": -1.79}, "r²SCAN chemical potentials, in eV from the pure elements'": {"Ti-rich (where C vacancies cost nothing)": {"Ti": -1.29, "C": -0.8}, "C-rich": {"Ti": -2.09, "C": 0.0}}}, "values": {"migration barrier, eV": {"r²SCAN": 2.94, "PBEsol": 3.11, "RPBE": 2.92, "optB86b-vdW": 2.94}, "solution energy, eV": {"r²SCAN": 6.58, "PBEsol": 6.4, "RPBE": 6.17, "optB86b-vdW": 6.51}, "highest saddle over the guest's own element, eV": {"r²SCAN": 9.51, "PBEsol": 9.51, "RPBE": 9.09, "optB86b-vdW": 9.45}, "directions": "That barrier is for travel in all three dimensions.", "with the guest never resting on a host atom's site": {"lowest such form over the lowest of all, eV": {"r²SCAN": 2.63, "PBEsol": 3.02, "RPBE": 2.72, "optB86b-vdW": 2.8}, "migration barrier from that form, eV": {"r²SCAN": 0.67, "PBEsol": 0.46, "RPBE": 0.57, "optB86b-vdW": 0.5}}, "agreement": "r²SCAN, PBEsol, RPBE and optB86b-vdW put the migration barrier from 2.92 to 3.11 eV, a spread of 6% of r²SCAN's value."}, "rates": {"about": "Each is log₁₀ of a rate in s⁻¹, as ν exp(−E/kT) with that functional's energy. ν is 6.2 THz, the frequency in a sine-shaped well of the limiting hop's r²SCAN height, length and mass. That leaves out the entropy and the number of equivalent hops, which can add two or more decades, and an error of 0.1 eV is 0.75 decades at 400 °C.", "one interstitial's passages over the highest saddle": {"100 °C": {"r²SCAN": -26.9, "PBEsol": -29.2, "RPBE": -26.6, "optB86b-vdW": -26.9}, "400 °C": {"r²SCAN": -9.2, "PBEsol": -10.5, "RPBE": -9.1, "optB86b-vdW": -9.2}, "800 °C": {"r²SCAN": -1.0, "PBEsol": -1.8, "RPBE": -0.9, "optB86b-vdW": -1.0}}}, "the lowest form, in r²SCAN": {"form": "The guest is on a site of C, 0.13 Å from its centre. An atom of C (2.1 Å from the guest) lies off the sites, 1.48 Å from an atom of C.", "guest's nearest atoms' distances, Å": {"C": [2.09], "Ti": [2.36, 2.36, 2.41, 2.48, 2.48, 2.52]}, "guest's Bader charge, e": -0.58, "guest's Bader volume, Å³": 15.6, "guest's moment, μB": 0.0, "relaxation volume, Å³": 21.0, "atoms around the guest (x y z from it, Å)": "C 1.47 1.05 1.05; Ti 0.03 0.11 -2.36; Ti 0.03 -2.36 0.11; Ti -2.41 0.12 0.12; Ti -0.07 0.13 2.48; Ti -0.07 2.48 0.13; Ti 2.51 -0.13 -0.13; C 0.02 -2.06 -2.06; C 2.12 0.21 2.09; C 2.12 2.09 0.21; C -2.15 -2.07 0.10; C -2.15 0.10 -2.07; C 0.01 -2.07 2.25; C 0.01 2.25 -2.07; C 2.20 -2.15 0.07; C 2.20 0.07 -2.15; C -2.18 2.26 0.10; C -2.18 0.10 2.26; C -0.06 2.34 2.34"}, "the highest saddle, in r²SCAN": {"on a hop in which": "an atom of C moves 1.82 Å and the guest moves 1.75 Å", "guest's nearest atoms' distances, Å": {"C": [1.87, 2.31, 2.31, 2.31], "Ti": [2.22, 2.22, 2.22]}, "guest's Bader charge, e": -0.17, "guest's Bader volume, Å³": 13.2, "guest's moment, μB": 0.0, "relaxation volume, Å³": 24.6, "atoms around the guest (x y z from it, Å)": "C -1.08 -1.08 -1.08; Ti 1.95 -0.75 -0.75; Ti -0.75 1.95 -0.75; Ti -0.75 -0.75 1.95; C 1.57 1.57 -0.62; C 1.57 -0.62 1.57; C -0.62 1.57 1.57; Ti 1.57 1.57 1.57; Ti -0.59 -0.59 -2.89; Ti -2.89 -0.59 -0.59; Ti -0.59 -2.89 -0.59; C 1.61 -0.62 -2.79; C -0.62 1.61 -2.79; C 1.61 -2.79 -0.62; C -2.79 1.61 -0.62; C -0.62 -2.79 1.61; C -2.79 -0.62 1.61"}, "path": {"about": "Energies here are r²SCAN's with the quicker settings, over form A, which is the lowest with the final ones. These hops can be repeated without end, and each round advances the guest by 2.16 Å along [0 1 0] on average.", "forms": {"A": {"energy, eV": 0.0, "form": "The guest is on a site of C, 0.13 Å from its centre. An atom of C (2.1 Å from the guest) lies off the sites, 1.48 Å from an atom of C."}, "B": {"energy, eV": 2.55, "form": "The guest lies off the sites, 1.86 Å from the nearest."}}, "hops": [{"from": "A", "to": "B", "in which": "an atom of C moves 1.82 Å and the guest moves 1.75 Å", "top, eV": 2.91}, {"from": "B", "to": "A", "in which": "an atom of C moves 1.82 Å and the guest moves 1.75 Å", "top, eV": 2.91}, {"from": "A", "to": "A", "in which": "an atom of C moves 1.93 Å", "top, eV": 1.12}]}, "run_times": ["r²SCAN relaxation of the perfect supercell, in our DFT code (128 atoms): 61 s on 16 vCPUs (AMD EPYC).", "r²SCAN single points at the full cutoff, on the fine mesh with a search for lower electronic states, and on the coarse mesh, in our DFT code (128 atoms): 355 s on 32 vCPUs (AMD EPYC).", "single points in PBEsol, RPBE, optB86b-vdW, in our DFT code (128 atoms): 114 s on 8 vCPUs (AMD EPYC).", "relaxations of a reference crystal or molecule in each functional, in our DFT code, 8 runs (1 to 8 atoms): 4 to 12 s each on 8 vCPUs (AMD EPYC, Intel Xeon).", "a search for forms and paths with the learned potential PET-OMat-S 1.0, which only proposes structures (129 atoms): 910 s on 8 vCPUs (AMD EPYC).", "a stretch of the search for the lowest path, which is many r²SCAN relaxations and elastic bands, in our DFT code (129 atoms): 135 s on one H100.", "r²SCAN single points at the full cutoff, on the fine mesh with a search for lower electronic states, and on the coarse mesh, in our DFT code, 4 runs (129 atoms): 28 to 44 s each on one H100.", "single points in PBEsol, RPBE, optB86b-vdW, in our DFT code (129 atoms): 30 s on one H100."]}